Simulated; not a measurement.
{"material": "Fd-3m NdPt₂(111) on C2/m Sc₂Si₂O₇(110)", "family": "metals on semiconductors and insulators", "design": {"substrate": "Sc2Si2O7", "film": "NdPt2", "fit": 1}, "method": "One abrupt interface between two stoichiometric slabs in vacuum, at 0 K, with the film strained to the substrate. Indices are on the axes of each space group's standard setting. Each crystal was relaxed beforehand in r²SCAN+rVV10 in VASP. The learned potential PET-MAD ranked its faces and endings, and with D3 chose the arrangement, and but for magnetic metals and some other magnets set the film's thinning and inner displacements and each slab's far face, which DFT holds as they are. r²SCAN+rVV10 in our DFT code (PAW, 480 eV, dipole correction) relaxed up to 6 Å on each side of the interface, and the same atoms of each slab alone, for up to three pairs of endings. The values are those of the pair with the highest work of separation less the cost of its two cuts, which is the potential's less what the bare slabs gain in DFT. Band edges are those of the unstrained bulk crystals in HSE06, plus any spin–orbit shift from r²SCAN in VASP, lined up by the atoms' potentials in each slab's middle, and followed to the interface along any field there.", "check_against_measurements": {"summary": "The barriers were compared with published measurements on 249 pairs, whatever face was measured and with a pair's two barriers related by its measured gap, and were 0.45 eV off for electrons and 0.53 for holes (root mean square), with the largest misses on wide gaps. Their differences between two substrates under one metal beat predicting none, though for electrons only narrowly without the gaps of over 5 eV, but those between two metals on one substrate didn't: they were 0.44 eV off against 0.38, though 70% of those measured at 0.2 eV or more had the right sign. The works were compared with those of 62 pairs, mostly from liquid drops on ceramics or glass and then raised by 28% (the median by which the solid metals' calculated surface energies exceed their liquids' measured surface tensions), and were 0.76 J/m² too high on average, most of all on nitrides, SiC and diamond, and their differences were worse than predicting none (1.04 against 0.54 J/m²). The dipole is unchecked. Where two metals' barriers were calculated to differ by 0.65 eV or more, the measured difference was typically a third of that, so a ranking of metals is the calculation's, and may not hold in real contacts. The 25 electron barriers that were calculated at 0.6 eV or less, with 1.5 eV or more for holes, were 0.5 eV too low on average. About a fifth of the library was added after this comparison: most of its magnets, ordered alloys and semimetals, every crystal of over 24 atoms, and those with Pr, Nd or a noble gas. Eleven electron barriers with those metals, seven of them Cr's, were then 0.77 eV off, or 0.43 without Cr on BN, which was 2.2 eV too low. Three more were stopped unfinished.", "properties": {"electron barrier": {"bar": "missed, with an error in a change of substrate of 0.63 eV, against a bar of 0.40 and 1.31 for predicting no change", "least_change_taken_as_resolved": "0.65 eV"}, "hole barrier": {"bar": "missed, with an error in a change of substrate of 0.80 eV, against a bar of 0.40 and 1.71 for predicting no change", "least_change_taken_as_resolved": "0.8 eV"}}, "failed": {"a barrier's change between two metals on one substrate": "an error of 0.44 eV, against a bar of 0.40 and 0.38 for predicting no change", "work of separation": "an error in a change of 1.04 J/m², against a bar of 0.45 and 0.54 for predicting no change"}}, "known_limit": "Against measurements of liquid metals on crystals with a gap, this method's works of separation did worse than predicting no change. They are those of ideal, clean faces, and can be many times the measured ones, above all on diamond, SiC and nitrides.", "warnings": ["The 4f electrons of Nd are held in the core, as for a trivalent atom, by pslibrary's PAW files with an added f projector that was set by agreement with VASP.", "Nothing tests how far the two crystals would react in time, or whether this interface could be grown. Other faces, endings or oxygen contents can give very different values."], "substrate": {"formula": "Sc2Si2O7", "space_group": "C2/m", "lattice_lengths_A": [6.513, 8.496, 4.681], "face": "(110)", "cells_in_the_ending": 1, "outer_planes_before_relaxing": "O₂, Sc at 0.4 Å, Si at 0.9 Å, O at 1.6 Å", "on_the_relaxed_bare_face": "each element's outermost atom lies at a depth of 0.0 Å for O, 0.7 Å for Sc and 0.9 Å for Si", "hse06_gap_eV": 6.39, "r2scan_rvv10_gap_without_spin_orbit_coupling_eV": 4.94, "spin_orbit_coupling_included": false, "bare_ionisation_energy_eV": 8.66, "bare_electron_affinity_eV": 2.27}, "film": {"formula": "NdPt2", "space_group": "Fd-3m", "lattice_lengths_A": [7.74, 7.74, 7.74], "face": "(111)", "cells_in_the_ending": 1, "outer_planes_before_relaxing": "Pt, Nd at 0.6 Å, Pt₃ at 2.2 Å", "on_the_relaxed_bare_face": "each element's outermost atom lies at a depth of 0.0 Å for Pt and 0.4 Å for Nd", "note": "The lattice lengths are the unstrained crystal's, and the bare levels the strained film's.", "bare_work_function_eV": 4.06}, "fit": "3 cells of NdPt₂(111) on 3 of Sc₂Si₂O₇(110), with [10-1] along [1-10], in 74.5 Å² and 186 atoms; the film is strained by +0.7% and −4.9% in the plane and +2.2% along its normal", "values": {"electron_barrier_eV": 1.87, "hole_barrier_eV": 4.52, "work_of_separation_J_per_m2": 1.45, "shortest_distance_across_A": 2.25, "interface_dipole_eV": -0.08}, "standard_errors": {}, "definitions": {"electron_barrier_eV": "The substrate's conduction edge less the Fermi level.", "hole_barrier_eV": "The Fermi level less the substrate's valence edge.", "work_of_separation_J_per_m2": "The energy to part the interface into two relaxed slabs, with the film still strained.", "shortest_distance_across_A": "The shortest distance between an atom of the substrate and one of the film.", "interface_dipole_eV": "How far joining raises the film's levels against the substrate's, from where a common vacuum level puts them."}, "search": ["the learned potential PET-MAD, with D3's dispersion, relaxed 48 placings of 3 pairs of endings, and has a work of separation of 1.60 J/m² for this one", "Sc₂Si₂O₇ ends, before relaxing and in one cell of its face, in O₂, Sc at 0.4 Å, Si at 0.9 Å, O at 1.6 Å", "NdPt₂ ends, before relaxing and in one cell of its face, in Pt, Nd at 0.6 Å, Pt₃ at 2.2 Å", "the potential has no spin, and was given La in place of Nd"], "other_endings": ["in the same DFT with NdPt₂ ending in Nd, Pt₃ at 1.7 Å, which ranks 0.44 J/m² behind: electron barrier 1.04 eV, hole barrier 5.35 eV, dipole −0.85 eV and work of separation 1.04 J/m², with a bare work function of 2.46 eV for NdPt₂ and Nd–O nearest across (its joined cell's furthest atom, of Pt, moved 0.99 Å)", "in the same DFT with NdPt₂ ending in Nd, Pt at 0.6 Å, Nd at 1.1 Å, Pt₃ at 2.8 Å, which ranks 0.46 J/m² behind: electron barrier 1.77 eV, hole barrier 4.62 eV, dipole −0.47 eV and work of separation 1.27 J/m², with a bare work function of 3.57 eV for NdPt₂ and Nd–O nearest across (its joined cell's furthest atom, of O, moved 0.90 Å)"], "bonding": "shortest distance across 2.25 Å (Pt–O, the film's atom first); contacts within 1.17 times their covalent radii and 0.7 Å of both atoms' shortest: Pt–O 1.3 per nm² at 2.25 Å, Nd–O 6.7 per nm² at 2.36–3.00 Å, Pt–Sc 4.0 per nm² at 2.59–2.81 Å", "structure": {"cell_A": [[-0.717, 5.304, 0.0], [-14.043, 0.0, 0.0], [0.0, 0.0, 48.0]], "symbols": "O O Sc Si O O O Si Sc O O O O Sc Si O O O Si Sc O O O O Sc Si O O O Si Sc O O O O Sc Si O O O Si Sc O O O O Sc Si O O O Si Sc O O O O Sc Si O O O Si Sc O O O O Sc Si O O O Si Sc O O O O Sc Si O O O Si Sc O O O O Sc Si O O O Si Sc O O O O Sc Si O O O Si Sc O O O O Sc Si O O O Si Sc O O O O Sc Si O O O Si Sc O O Nd Pt Pt Pt Nd Pt Nd Pt Pt Pt Nd Pt Nd Pt Pt Pt Nd Pt Nd Pt Pt Pt Nd Pt Nd Pt Pt Pt Nd Pt Nd Pt Pt Pt Nd Pt Nd Pt Pt Pt Nd Pt Nd Pt Pt Pt Nd Pt Nd Pt Pt Pt Nd Pt", "substrate_atoms": 132, "positions_from_the_learned_potential_A": [[-6.74, 0.29, 7.0], [-9.76, 2.59, 6.76], [-8.34, 3.84, 7.44], [-5.98, 1.57, 7.65], [-7.08, 2.56, 8.41], [-5.01, 1.01, 8.85], [-8.98, 4.14, 9.3], [-9.15, 0.02, 9.99], [-7.57, 2.89, 10.43], [-6.45, 4.66, 10.77], [-8.23, 0.98, 10.94], [-6.17, 2.13, 11.92], [-8.7, 3.8, 11.92], [-6.83, 0.2, 12.35], [-5.24, 3.16, 12.79], [-6.17, 4.28, 13.53], [-9.17, 2.3, 13.93], [-7.49, 0.33, 14.33], [-8.42, 1.45, 15.07], [-6.83, 4.41, 15.5], [-4.96, 0.81, 15.93], [-7.49, 2.48, 15.93], [-5.45, 3.63, 17.01], [-7.99, 5.3, 17.01], [-6.11, 1.7, 17.44], [-9.2, 4.66, 17.87], [-9.42, 0.47, 18.62], [-8.45, 3.8, 19.02], [-6.78, 1.83, 19.42], [-7.7, 2.95, 20.16], [-5.4, 0.61, 20.59], [-8.91, 2.31, 21.04], [-6.78, 3.97, 21.04], [-9.41, 5.15, 21.99], [-6.5, 1.48, 22.19], [-5.36, 3.23, 22.52], [-7.77, 0.8, 22.93], [-8.62, 1.94, 23.73], [-7.93, 5.03, 23.99], [-5.88, 3.62, 24.57], [-7.02, 4.57, 25.24], [-9.27, 2.32, 25.61], [-7.97, 3.76, 26.27], [-5.73, 0.61, 25.98], [-2.05, 0.29, 7.0], [-5.08, 2.59, 6.76], [-3.65, 3.84, 7.44], [-1.3, 1.57, 7.65], [-2.4, 2.56, 8.41], [-0.33, 1.01, 8.85], [-4.29, 4.14, 9.3], [-4.47, 0.02, 9.99], [-2.88, 2.89, 10.43], [-1.77, 4.66, 10.77], [-3.55, 0.98, 10.94], [-1.49, 2.13, 11.92], [-4.02, 3.8, 11.92], [-2.15, 0.2, 12.35], [-0.56, 3.16, 12.79], [-1.49, 4.28, 13.53], [-4.49, 2.3, 13.93], [-2.81, 0.33, 14.33], [-3.74, 1.45, 15.07], [-2.15, 4.41, 15.5], [-0.28, 0.81, 15.93], [-2.81, 2.48, 15.93], [-0.77, 3.63, 17.01], [-3.3, 5.3, 17.01], [-1.43, 1.7, 17.44], [-4.52, 4.66, 17.87], [-4.74, 0.47, 18.62], [-3.77, 3.8, 19.02], [-2.1, 1.83, 19.42], [-3.02, 2.95, 20.16], [-0.72, 0.61, 20.59], [-4.24, 2.32, 21.05], [-2.09, 3.97, 21.03], [-4.76, 5.17, 22.03], [-1.84, 1.48, 22.18], [-0.66, 3.2, 22.48], [-3.13, 0.86, 22.95], [-4.01, 1.98, 23.75], [-3.24, 5.1, 24.01], [-1.19, 3.47, 24.48], [-2.26, 4.5, 25.12], [-4.73, 2.42, 25.73], [-3.16, 3.65, 26.17], [-0.82, 0.36, 25.98], [-11.42, 0.29, 7.0], [-0.4, 2.59, 6.76], [-13.02, 3.84, 7.44], [-10.66, 1.57, 7.65], [-11.77, 2.56, 8.41], [-9.69, 1.01, 8.85], [-13.66, 4.14, 9.3], [-13.83, 0.02, 9.99], [-12.25, 2.89, 10.43], [-11.13, 4.66, 10.77], [-12.91, 0.98, 10.94], [-10.85, 2.13, 11.92], [-13.38, 3.8, 11.92], [-11.51, 0.2, 12.35], [-9.92, 3.16, 12.79], [-10.85, 4.28, 13.53], [-13.85, 2.3, 13.93], [-12.17, 0.33, 14.33], [-13.1, 1.45, 15.07], [-11.51, 4.41, 15.5], [-9.64, 0.81, 15.93], [-12.17, 2.48, 15.93], [-10.13, 3.63, 17.01], [-12.67, 5.3, 17.01], [-10.8, 1.7, 17.44], [-13.89, 4.66, 17.87], [-14.1, 0.47, 18.62], [-13.14, 3.8, 19.02], [-11.46, 1.83, 19.42], [-12.39, 2.95, 20.16], [-10.08, 0.61, 20.59], [-13.58, 2.29, 21.03], [-11.46, 3.96, 21.05], [-14.09, 5.14, 22.02], [-11.17, 1.44, 22.22], [-10.04, 3.22, 22.49], [-12.46, 0.8, 22.97], [-13.33, 1.93, 23.73], [-12.63, 5.04, 24.09], [-10.48, 3.56, 24.51], [-11.62, 4.51, 25.2], [-14.08, 2.25, 25.68], [-12.4, 3.48, 26.19], [-10.22, 0.49, 25.92], [-13.45, 5.02, 41.24], [-10.85, 1.35, 39.66], [-10.92, 4.06, 39.67], [-13.22, 2.53, 39.67], [-13.53, 5.03, 37.9], [-11.66, 2.69, 37.31], [-9.79, 0.36, 36.72], [-12.62, 3.9, 35.01], [-12.25, 1.25, 35.0], [-10.15, 3.03, 35.0], [-9.76, 0.4, 33.28], [-13.52, 5.13, 32.75], [-11.66, 2.81, 32.01], [-9.56, 4.63, 30.35], [-9.24, 1.98, 30.33], [-11.31, 0.18, 30.4], [-11.86, 3.1, 28.46], [-9.77, 0.93, 28.03], [-3.61, 1.48, 41.24], [-1.73, 3.12, 39.66], [-1.08, 0.53, 39.67], [-4.1, 4.3, 39.67], [-3.69, 1.49, 37.9], [-2.54, 4.46, 37.31], [-0.67, 2.12, 36.72], [-2.78, 0.36, 35.01], [-3.13, 3.02, 35.0], [-1.03, 4.79, 35.0], [-0.68, 2.15, 33.31], [-3.75, 1.53, 32.74], [-2.6, 4.53, 31.97], [-13.75, 1.11, 30.5], [-14.19, 3.75, 30.51], [-2.2, 1.86, 30.48], [-2.5, 4.7, 28.25], [-0.67, 2.36, 28.27], [-8.53, 3.25, 41.24], [-6.65, 4.89, 39.66], [-6.0, 2.29, 39.67], [-8.3, 0.76, 39.67], [-8.61, 3.26, 37.9], [-6.74, 0.93, 37.31], [-5.59, 3.89, 36.72], [-7.7, 2.13, 35.01], [-8.05, 4.78, 35.0], [-5.23, 1.26, 35.0], [-5.63, 3.9, 33.29], [-8.67, 3.31, 32.69], [-6.76, 1.0, 31.87], [-4.66, 2.68, 30.49], [-4.24, 0.04, 30.28], [-7.11, 3.68, 30.43], [-6.74, 0.6, 28.21], [-5.59, 3.35, 28.15]], "relaxed_positions_A": [[-6.74, 0.29, 7.0], [-9.76, 2.59, 6.76], [-8.34, 3.84, 7.44], [-5.98, 1.57, 7.65], [-7.08, 2.56, 8.41], [-5.01, 1.01, 8.85], [-8.98, 4.14, 9.3], [-9.15, 0.02, 9.99], [-7.57, 2.89, 10.43], [-6.45, 4.66, 10.77], [-8.23, 0.98, 10.94], [-6.17, 2.13, 11.92], [-8.7, 3.8, 11.92], [-6.83, 0.2, 12.35], [-5.24, 3.16, 12.79], [-6.17, 4.28, 13.53], [-9.17, 2.3, 13.93], [-7.49, 0.33, 14.33], [-8.42, 1.45, 15.07], [-6.83, 4.41, 15.5], [-4.96, 0.81, 15.93], [-7.49, 2.48, 15.93], [-5.45, 3.63, 17.01], [-7.99, 5.3, 17.01], [-6.11, 1.7, 17.44], [-9.2, 4.66, 17.87], [-9.42, 0.47, 18.62], [-8.45, 3.8, 19.02], [-6.78, 1.83, 19.42], [-7.7, 2.95, 20.16], [-5.4, 0.61, 20.59], [-8.92, 2.3, 21.02], [-6.77, 3.97, 21.03], [-9.4, 5.15, 21.97], [-6.51, 1.48, 22.16], [-5.36, 3.23, 22.54], [-7.77, 0.8, 22.92], [-8.62, 1.95, 23.69], [-7.92, 5.04, 23.98], [-5.88, 3.63, 24.56], [-7.03, 4.59, 25.24], [-9.26, 2.3, 25.61], [-7.99, 3.76, 26.25], [-5.75, 0.62, 25.99], [-2.05, 0.29, 7.0], [-5.08, 2.59, 6.76], [-3.65, 3.84, 7.44], [-1.3, 1.57, 7.65], [-2.4, 2.56, 8.41], [-0.33, 1.01, 8.85], [-4.29, 4.14, 9.3], [-4.47, 0.02, 9.99], [-2.88, 2.89, 10.43], [-1.77, 4.66, 10.77], [-3.55, 0.98, 10.94], [-1.49, 2.13, 11.92], [-4.02, 3.8, 11.92], [-2.15, 0.2, 12.35], [-0.56, 3.16, 12.79], [-1.49, 4.28, 13.53], [-4.49, 2.3, 13.93], [-2.81, 0.33, 14.33], [-3.74, 1.45, 15.07], [-2.15, 4.41, 15.5], [-0.28, 0.81, 15.93], [-2.81, 2.48, 15.93], [-0.77, 3.63, 17.01], [-3.3, 5.3, 17.01], [-1.43, 1.7, 17.44], [-4.52, 4.66, 17.87], [-4.74, 0.47, 18.62], [-3.77, 3.8, 19.02], [-2.1, 1.83, 19.42], [-3.02, 2.95, 20.16], [-0.72, 0.61, 20.59], [-4.24, 2.32, 21.03], [-2.08, 3.97, 21.02], [-4.75, 5.16, 22.02], [-1.84, 1.49, 22.16], [-0.65, 3.2, 22.5], [-3.12, 0.86, 22.95], [-4.01, 1.99, 23.72], [-3.22, 5.11, 24.03], [-1.17, 3.5, 24.48], [-2.25, 4.51, 25.15], [-4.74, 2.43, 25.75], [-3.14, 3.63, 26.18], [-0.84, 0.37, 26.03], [-11.42, 0.29, 7.0], [-0.4, 2.59, 6.76], [-13.02, 3.84, 7.44], [-10.66, 1.57, 7.65], [-11.77, 2.56, 8.41], [-9.69, 1.01, 8.85], [-13.66, 4.14, 9.3], [-13.83, 0.02, 9.99], [-12.25, 2.89, 10.43], [-11.13, 4.66, 10.77], [-12.91, 0.98, 10.94], [-10.85, 2.13, 11.92], [-13.38, 3.8, 11.92], [-11.51, 0.2, 12.35], [-9.92, 3.16, 12.79], [-10.85, 4.28, 13.53], [-13.85, 2.3, 13.93], [-12.17, 0.33, 14.33], [-13.1, 1.45, 15.07], [-11.51, 4.41, 15.5], [-9.64, 0.81, 15.93], [-12.17, 2.48, 15.93], [-10.13, 3.63, 17.01], [-12.67, 5.3, 17.01], [-10.8, 1.7, 17.44], [-13.89, 4.66, 17.87], [-14.1, 0.47, 18.62], [-13.14, 3.8, 19.02], [-11.46, 1.83, 19.42], [-12.39, 2.95, 20.16], [-10.08, 0.61, 20.59], [-13.59, 2.29, 21.02], [-11.45, 3.95, 21.03], [-14.08, 5.13, 21.97], [-11.17, 1.43, 22.21], [-10.03, 3.21, 22.5], [-12.46, 0.76, 22.96], [-13.34, 1.9, 23.71], [-12.67, 4.95, 24.03], [-10.48, 3.56, 24.48], [-11.63, 4.49, 25.18], [-14.05, 2.25, 25.69], [-12.36, 3.46, 26.2], [-10.27, 0.51, 25.83], [-13.44, 5.02, 41.05], [-10.85, 1.35, 39.48], [-10.91, 4.06, 39.48], [-13.22, 2.53, 39.48], [-13.52, 5.03, 37.71], [-11.65, 2.69, 37.12], [-9.79, 0.36, 36.53], [-12.61, 3.9, 34.83], [-12.24, 1.25, 34.82], [-10.15, 3.03, 34.81], [-9.76, 0.38, 33.12], [-13.51, 5.1, 32.58], [-11.66, 2.78, 31.95], [-9.53, 4.62, 30.26], [-9.24, 1.95, 30.27], [-11.3, 0.12, 30.28], [-11.8, 3.05, 28.46], [-9.74, 0.87, 27.99], [-3.61, 1.48, 41.05], [-1.73, 3.12, 39.48], [-1.07, 0.53, 39.48], [-4.09, 4.3, 39.48], [-3.68, 1.49, 37.71], [-2.53, 4.46, 37.12], [-0.66, 2.12, 36.53], [-2.77, 0.36, 34.83], [-3.12, 3.02, 34.82], [-1.03, 4.79, 34.81], [-0.67, 2.13, 33.17], [-3.73, 1.51, 32.58], [-2.6, 4.51, 31.91], [-13.7, 1.14, 30.42], [-14.23, 3.76, 30.37], [-2.18, 1.81, 30.36], [-2.52, 4.62, 28.26], [-0.65, 2.32, 28.2], [-8.52, 3.25, 41.05], [-6.65, 4.89, 39.48], [-5.99, 2.29, 39.48], [-8.3, 0.76, 39.48], [-8.6, 3.26, 37.71], [-6.73, 0.93, 37.12], [-5.58, 3.89, 36.53], [-7.69, 2.13, 34.83], [-8.04, 4.78, 34.82], [-5.23, 1.26, 34.81], [-5.61, 3.89, 33.15], [-8.66, 3.3, 32.55], [-6.74, 0.98, 31.84], [-4.63, 2.71, 30.4], [-4.27, 0.06, 30.19], [-7.08, 3.65, 30.37], [-6.71, 0.66, 28.2], [-5.57, 3.45, 28.09]], "largest_force_eV_per_A": 0.069}, "run_times": ["structure search with the learned potential PET-MAD and D3 (186 atoms): 580 s on 16 vCPUs (AMD EPYC).", "r²SCAN+rVV10 potentials and edges of a bulk crystal in our DFT code (11 atoms): 5 s on 16 vCPUs (AMD EPYC).", "HSE06 band edges of a bulk crystal in our DFT code (11 atoms): 7 s on 16 vCPUs (AMD EPYC).", "r²SCAN+rVV10 relaxation of a slab in our DFT code (186 atoms): 3,854 s on 16 vCPUs (Intel Xeon).", "r²SCAN+rVV10 relaxation of a slab in our DFT code, 7 runs (54 to 186 atoms): 79 to 1,789 s each on 16 vCPUs (Intel Xeon).", "r²SCAN+rVV10 single point of a slab in our DFT code, 7 runs (54 to 186 atoms): 50 to 709 s each on 16 vCPUs (Intel Xeon)."]}